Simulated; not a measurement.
{"formula": "Cm2O3", "space_group": "P-3m1", "property": "magnetic ordering temperature, exchange couplings and magnons", "method": {"name": "r²SCAN linear response, with a classical Monte Carlo", "program": "The DFT code and UppASD 6.0.2", "known_error": "Our tests had too few crystals with such spins to give its error."}, "notes": ["The spins are turned slightly, with all the electrons free to relax, and the energy is mapped on E = −Σ J e·e over pairs of unit vectors, so a positive J favours parallel spins.", "The response is on a k-mesh of 72 points, with 212 empty bands and a smearing of 0.05 eV.", "The Curie–Weiss temperature is much rougher than an ordering temperature, and can have the wrong sign where couplings compete.", "With the same couplings, quantum spins S would have mean-field and Curie–Weiss temperatures (S + 1)/S times as large as these classical ones.", "The remaining notes are on the crystal's structure and ground state.", "Nearly all the compounds of Cm from which the hull is built are copies of like elements' compounds, so a missing competing phase is likelier than usual.", "The gap in r²SCAN is typically 20 to 30% too narrow, by our tests.", "With spin–orbit coupling a gap in r²SCAN is usually too narrow, so it needn't be nearer the real one than the gap without.", "r²SCAN can choose the wrong magnetic order, or give one to a crystal that really has none."], "caution": "Some of these results are doubtful; see the notes after them.", "structure": {"cell": {"a": 3.801, "c": 5.982}, "sites": [["Cm", "2d", "1/3", "2/3", 0.2473], ["O", "1a", 0, 0, 0], ["O", "2d", "1/3", "2/3", 0.643]], "relaxed_in": "r²SCAN", "starting_structure": "a guess, made by putting other elements into another crystal's structure, with its cell estimated from like compounds, by learned potentials and a fit to DFT's volumes"}, "values": {"neel_temperature_K": null}, "ground_state": {"method": "r²SCAN", "program": "dft", "energy_above_hull_meV_per_atom": 8, "magnetic_order": "antiferromagnetic"}, "notes_on_the_results": {"notes": ["Because of the f moments of Cm, none of the figures below is given as a value.", "In this calculation it is an insulator. Its spins are Cm 6.97 μB, with what they induce around them. Spin–orbit coupling is left out, and the functional describes the f moments of Cm badly, so what follows may be far from the truth.", "The chief couplings in meV, each with the first atom's number of such neighbours and how their spins lie: Cm–Cm −3.00 (3 at 3.68 Å, 67% opposed), −3.84 (3 at 3.74 Å, 67% opposed), −3.74 (6 at 3.80 Å, 67% opposed), −0.78 (3 at 5.29 Å, 33% opposed), −0.16 (3 at 5.33 Å, 33% opposed).", "All of one atom's couplings add up to: Cm +11.2 meV. In such a sum each counts as positive where it favours this order. The model fades them out between 7 and 14 Å, and each sum is of the faded ones, though the chief couplings are given whole. Pairs that the crystal's symmetry relates have different couplings in this order, which no Heisenberg model on a rigid lattice would give. The couplings are therefore averaged, and then add up to: Cm +13.0 meV. In the model, parallel spins lie 30 meV per spin above this order, with the structure held.", "This order isn't quite stable in the model, but cooling it in UppASD finds nothing that is lower by a thousandth of its energy. That is for the averaged couplings. With those that were calculated, a small turn lowers this order's energy.", "In a classical Monte Carlo (UppASD) it orders at 16 K, against 50 K in mean field. Couplings that oppose this order cancel 57% of those that favour it. The Monte Carlo's figure is sensitive to errors in that share. The Curie–Weiss temperature is −180 K for these classical spins.", "Magnons, by UppASD's linear spin-wave theory without anisotropy: their band is 5.3 meV wide, and the lowest branch's long waves travel at up to 0.26 km/s. Another branch, with little or no gap, reaches 2.1 km/s, by the same theory in our own scripts. The second is taken as the magnons' speed.", "In our tests this response put near neighbours' couplings up to about 4 meV too far in favour of the order that it started from. With couplings as weak as these, that can decide whether the order is stable, and raise its temperature and its magnons' energies and speeds.", "The remaining notes are on the crystal's structure and ground state.", "The crystal lies 8 meV per atom above another structure of this formula, one built by analogy with a form of Sm₂O₃, in space group Ia-3."]}, "run_times": {"this_property": ["r²SCAN single point (20 atoms, 48 k-points, spin-polarised, light settings): 10 s on 16 vCPUs (Intel Xeon).", "r²SCAN single point with exchange couplings (20 atoms, 72 k-points, spin-polarised): 26 min on 16 vCPUs (Intel Xeon).", "UppASD, classical Heisenberg Monte Carlo temperature scan with the model's ground state and spin waves (8 spins and 1,216 couplings per cell, supercells of some thousands of spins): 26 s on 16 vCPUs (AMD EPYC).", "Together these used 7.1 vCPU-hours."]}}